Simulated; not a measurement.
{"property": "segregation of a dopant, solute or vacancy to a planar fault", "host": "BN", "host_structure": "zinc-blende", "fault": "coherent twin boundary on (1 1 1)", "guest": "C on a site of B, at a charge of +1", "series": ["Guests on sites of B at the coherent twin boundary on (1 1 1) in zinc-blende BN"], "definition": "A segregation energy is that of the cell with the guest at a site, less that with it at the reference, 7.6 Å from the fault's middle. A negative one means that the fault binds the guest. The twin is a rotated one, which keeps the crystal's polarity. The cell has a uniform background of opposite charge, and no free carriers. The record is for this charge alone, which needn't be the stable one. The fault is polar: in r²SCAN an electron's potential energy steps by +0.04 eV across it, as the height rises towards the cation face. So a positive guest lies 0.040 eV higher anywhere below the fault, until free carriers screen the step. Its energies are shifted to count from the crystal on the other side, with the repeated cell's own field taken out. Every method takes r²SCAN's step, so they agree more than they otherwise would.", "method": "r²SCAN, with plane waves and PAW, in a fixed periodic cell of 384 sites, in which the faults lie 17 Å apart and the guest 8.8 Å from its images. The learned potential PET-MAD, which knows no charge, relaxed 24 starts, with the guest or its neighbours pushed off each site. r²SCAN relaxed every atom, from each ideal site, shaken and without symmetry. The plane waves faded out smoothly about a cutoff of 510 eV, with Gaussian smearing of 0.01 eV, and energies are taken to zero width. The k-mesh was 3×3×1, shifted off Γ. The DFT code's search for lower electronic states ran on each final structure, and included magnetic ones. HSE06 and PBEsol repeated the main sites as single points on r²SCAN's structures, at 480 and 480 eV. The structures were scaled by 0.999 for PBEsol, which brings the pure host to that functional's own volume. There is no spin–orbit coupling, and no vibration or temperature. Neighbours are listed out to 1.91 Å, or to 1.22 times the nearest one's distance if that is more.", "known_errors": "No segregation energy has been checked against a measurement. Wider or longer cells moved ten guests' energies by 0.003 eV (3%) on average, and at most by 0.019. A search with about three times the starts, and harder shakes, changed one of 32 cases drawn at random by over 0.01 eV: an interstitial H, by 0.08. None of those guests had a lone pair.", "segregation_energy_on_the_site_nearest_the_fault's_middle_eV": {"r2SCAN": 0.075, "HSE06": 0.079, "PBEsol": 0.074}, "agreement": "The methods agree on the sign. They span 0.005, or 7% of their mean size.", "lowest_site_near_the_fault": {"height_ang": 1.31, "segregation_energy_eV": {"r2SCAN": -0.021, "HSE06": -0.022, "PBEsol": -0.021}}, "sites": [{"height_ang": -0.79, "segregation_energy_eV": {"r2SCAN": 0.075, "HSE06": 0.079, "PBEsol": 0.074}, "r2SCAN": {"without_the_guest": {"stacking": "hexagonal", "neighbours_ang": "3 N at 1.564, 1 N at 1.576", "bader_charge_e": 2.26}, "neighbours_ang": "3 N at 1.507, 1 N at 1.521", "move_off_the_site_ang": 0.01, "bader_charge_e": 1.08, "gap_on_a_mesh_that_misses_the_band_edges_eV": 4.65}}, {"height_ang": 1.31, "segregation_energy_eV": {"r2SCAN": -0.021, "HSE06": -0.022, "PBEsol": -0.021}, "r2SCAN": {"without_the_guest": {"stacking": "cubic", "neighbours_ang": "4 N at 1.564", "bader_charge_e": 2.27}, "neighbours_ang": "4 N at 1.504", "move_off_the_site_ang": 0.01, "bader_charge_e": 1.11, "gap_on_a_mesh_that_misses_the_band_edges_eV": 4.71}}, {"height_ang": -2.88, "segregation_energy_eV": {"r2SCAN": 0.044}, "r2SCAN": {"without_the_guest": {"stacking": "cubic", "neighbours_ang": "4 N at 1.563", "bader_charge_e": 2.26}, "neighbours_ang": "4 N at 1.506", "move_off_the_site_ang": 0.01, "bader_charge_e": 1.1, "gap_on_a_mesh_that_misses_the_band_edges_eV": 4.49}}, {"height_ang": 3.39, "segregation_energy_eV": {"r2SCAN": -0.002}, "r2SCAN": {"without_the_guest": {"stacking": "cubic", "neighbours_ang": "4 N at 1.563", "bader_charge_e": 2.26}, "neighbours_ang": "4 N at 1.506", "move_off_the_site_ang": 0.01, "bader_charge_e": 1.1, "gap_on_a_mesh_that_misses_the_band_edges_eV": 4.51}}, {"height_ang": -7.04, "segregation_energy_eV": {"r2SCAN": 0.04}, "r2SCAN": {"without_the_guest": {"stacking": "cubic", "neighbours_ang": "4 N at 1.563", "bader_charge_e": 2.26}, "neighbours_ang": "4 N at 1.506", "move_off_the_site_ang": 0.01, "bader_charge_e": 1.1, "gap_on_a_mesh_that_misses_the_band_edges_eV": 4.4}}, {"height_ang": 7.56, "role": "the reference", "stands_at_eV": 0.0, "r2SCAN": {"without_the_guest": {"stacking": "cubic", "neighbours_ang": "4 N at 1.563", "bader_charge_e": 2.26}, "neighbours_ang": "4 N at 1.506", "move_off_the_site_ang": 0.01, "bader_charge_e": 1.1, "gap_on_a_mesh_that_misses_the_band_edges_eV": 4.4}}], "clean_fault_r2SCAN": {"energy_mJ_per_m2": 93.8, "expansion_along_the_normal_ang": 0.019, "volume_for_each_site_ang3": 5.89}, "perfect_crystal_r2SCAN": {"space_group": "F-43m (216)", "unstrained_cell_to_which_the_indices_refer": {"a_ang": 3.61, "b_ang": 3.61, "c_ang": 3.61, "alpha": 90.0, "beta": 90.0, "gamma": 90.0}, "bulk_modulus_at_fixed_shape_and_sites_GPa": 391, "unstrained_gap_eV": 5.0}, "structures_r2SCAN": {"about": "The atoms are those nearest the guest, in Å from it, with z along the fault's normal.", "cell_ang": [[7.657, -4.421, 0.0], [0.0, 8.842, 0.0], [0.0, 0.0, 33.382]], "at_a_height_of_-0.79_ang": ["C 0.000 0.000 0.000", "N -1.230 0.710 -0.504", "N 0.000 -1.420 -0.504", "N 1.230 0.710 -0.504", "N 0.000 0.000 1.521", "B 1.263 2.227 0.018", "B 2.560 -0.020 0.018", "B -1.297 -2.207 0.018", "B 1.297 -2.207 0.018", "B -2.560 -0.020 0.018", "B -1.263 2.227 0.018", "B -1.265 0.730 -2.109", "B 0.000 -1.461 -2.109", "B 1.265 0.730 -2.109", "B -1.295 0.747 2.098", "B 0.000 -1.495 2.098", "B 1.295 0.747 2.098"], "at_the_reference": ["C 0.000 0.000 0.000", "N 0.000 0.000 1.504", "N 1.230 0.710 -0.503", "N 0.000 -1.420 -0.503", "N -1.230 0.710 -0.503", "B 1.263 2.227 0.013", "B 2.560 -0.019 0.013", "B -1.297 -2.208 0.013", "B 1.297 -2.208 0.013", "B -2.560 -0.019 0.013", "B -1.263 2.227 0.013", "B -1.295 -0.748 2.080", "B 1.295 -0.748 2.080", "B 0.000 1.496 2.080", "B 1.265 0.730 -2.109", "B 0.000 -1.461 -2.109", "B -1.265 0.730 -2.109"]}, "run_times": ["r²SCAN relaxation of the perfect crystal, in the DFT code (2 atoms): 6 s on 8 vCPUs (AMD EPYC).", "r²SCAN relaxation of a fault, with single points of it and of the perfect crystal, in the DFT code, 2 runs (32 to 68 atoms): 139 to 460 s each on 16 vCPUs (Intel Xeon).", "a search of a guest's sites and forms on the learned potential PET-MAD (384 atoms): 276 s on 16 vCPUs (Intel Xeon).", "r²SCAN runs of the wide cell without a guest, in the DFT code, 2 runs (384 atoms): 32 to 224 s each on 16 vCPUs (AMD EPYC).", "r²SCAN relaxation and single point of a guest at one site, in the DFT code, 6 runs (384 atoms): 422 to 1,101 s each on 16 vCPUs (AMD EPYC, Intel Xeon).", "HSE06 single points on r²SCAN's structures, in the DFT code (384 atoms): 7,889 s on 32 vCPUs (Intel Xeon).", "PBEsol search for the perfect crystal's volume, in the DFT code (2 atoms): 4 s on 8 vCPUs (AMD EPYC).", "PBEsol single points on r²SCAN's structures, in the DFT code, 3 runs (384 atoms): 243 to 400 s each on 16 vCPUs (AMD EPYC 9755)."]}